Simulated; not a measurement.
{"material": "I4₁md NbAs(001) on Pnma GeS(100)", "family": "metals on semiconductors and insulators", "design": {"substrate": "GeS", "film": "NbAs", "fit": 1}, "method": "One abrupt interface between two stoichiometric slabs in vacuum, at 0 K, with the film strained to the substrate. The bulk runs that line the slabs up are on that build too, but HSE06's edges are from an earlier one, and keep the places that they have there against the middle of r²SCAN+rVV10's gap. Indices are on the axes of each space group's standard setting. Each crystal was relaxed beforehand in r²SCAN+rVV10 in VASP. The learned potential PET-MAD ranked its faces and endings, and with D3 chose the arrangement, and but for magnetic metals and some other magnets set the film's thinning and inner displacements and each slab's far face, which DFT holds as they are. On earlier builds of our DFT code (PAW, 480 eV, dipole correction), r²SCAN+rVV10 first relaxed up to 6 Å on each side of the interface, and the same atoms of each slab alone, for up to three pairs of endings. The reported pair is the one that then had the highest work of separation less the cost of its two cuts, which is the potential's less what the bare slabs gain in DFT. The (001) of NbAs is cut with its metal outermost. Wherever its bare slab's outer plane isn't yet wholly of As, the method starts that slab again with its outer bilayer slid and turned over, so that each Nb lies over an atom of As in the next bilayer, and each As over one of Nb. The film is then joined to the substrate again. PET-MAD, with D3, tries 48 placings of the two relaxed slabs as rigid bodies, and r²SCAN+rVV10 relaxes the best. That cell ends 0.32 J/m² above the first, so the first is reported. In the reported joined cell, NbAs's outer plane is still wholly of Nb. The other bare slab is the search's own, and may not be its lowest. Band edges are those of the unstrained bulk crystals in HSE06, plus any spin–orbit shift, lined up by the atoms' potentials in each slab's middle, and followed to the interface along any field there. The spin–orbit shifts of GeS are from r²SCAN in VASP.", "check_against_measurements": {"summary": "The barriers were compared with published measurements on 249 pairs, whatever face was measured and with a pair's two barriers related by its measured gap, and were 0.45 eV off for electrons and 0.53 for holes (root mean square), with the largest misses on wide gaps. Their differences between two substrates under one metal beat predicting none, though for electrons only narrowly without the gaps of over 5 eV, but those between two metals on one substrate didn't: they were 0.44 eV off against 0.38, though 70% of those measured at 0.2 eV or more had the right sign. The works were compared with those of 62 pairs, mostly from liquid drops on ceramics or glass and then raised by 28% (the median by which the solid metals' calculated surface energies exceed their liquids' measured surface tensions), and were 0.76 J/m² too high on average, most of all on nitrides, SiC and diamond, and their differences were worse than predicting none (1.04 against 0.54 J/m²). The dipole is unchecked. Where two metals' barriers were calculated to differ by 0.65 eV or more, the measured difference was typically a third of that, so a ranking of metals is the calculation's, and may not hold in real contacts. The 25 electron barriers that were calculated at 0.6 eV or less, with 1.5 eV or more for holes, were 0.5 eV too low on average. About a fifth of the library was added after this comparison: most of its magnets, ordered alloys and semimetals, every crystal of over 24 atoms, and those with Pr, Nd or a noble gas. Eleven electron barriers with those metals, seven of them Cr's, were then 0.77 eV off, or 0.43 without Cr on BN, which was 2.2 eV too low. Three more were stopped unfinished.", "properties": {"electron barrier": {"bar": "missed, with an error in a change of substrate of 0.63 eV, against a bar of 0.40 and 1.31 for predicting no change", "least_change_taken_as_resolved": "0.65 eV"}, "hole barrier": {"bar": "missed, with an error in a change of substrate of 0.80 eV, against a bar of 0.40 and 1.71 for predicting no change", "least_change_taken_as_resolved": "0.8 eV"}}, "failed": {"a barrier's change between two metals on one substrate": "an error of 0.44 eV, against a bar of 0.40 and 0.38 for predicting no change", "work of separation": "an error in a change of 1.04 J/m², against a bar of 0.45 and 0.54 for predicting no change"}}, "known_limit": "Against measurements of liquid metals on crystals with a gap, this method's works of separation did worse than predicting no change. They are those of ideal, clean faces, and can be many times the measured ones, above all on diamond, SiC and nitrides.", "warnings": ["Nothing tests how far the two crystals would react in time, or whether this interface could be grown. Other faces, endings or oxygen contents can give very different values."], "caution": "Some of these results are doubtful; see the notes after them.", "substrate": {"formula": "GeS", "space_group": "Pnma", "lattice_lengths_A": [10.519, 3.602, 4.409], "face": "(100)", "cells_in_the_ending": 1, "outer_planes_before_relaxing": "GeS, GeS at 2.5 Å", "on_the_relaxed_bare_face": "each element's outermost atom lies at a depth of 0.0 Å for Ge and 0.3 Å for S", "hse06_gap_eV": 1.69, "r2scan_rvv10_gap_without_spin_orbit_coupling_eV": 1.31, "spin_orbit_coupling_included": true, "bare_ionisation_energy_eV": 5.16, "bare_electron_affinity_eV": 3.47}, "film": {"formula": "NbAs", "space_group": "I4_1md", "lattice_lengths_A": [3.454, 3.454, 11.718], "face": "(001)", "cells_in_the_ending": 1, "outer_planes_before_relaxing": "Nb, As at 1.0 Å, Nb at 2.9 Å", "on_the_relaxed_bare_face": "each element's outermost atom lies at a depth of 0.0 Å for As and 1.0 Å for Nb", "note": "The lattice lengths are the unstrained crystal's, and the bare levels the strained film's.", "bare_work_function_eV": 4.49}, "fit": "4 cells of NbAs(001) on 3 of GeS(100), with [010] along [010], in 47.6 Å² and 92 atoms; the film is strained by +4.3% and −4.2% in the plane and +0.4% along its normal", "values": {"electron_barrier_eV": 0.32, "hole_barrier_eV": 1.36, "work_of_separation_J_per_m2": 0.75, "shortest_distance_across_A": 2.45, "interface_dipole_eV": 0.69}, "standard_errors": {}, "definitions": {"electron_barrier_eV": "The substrate's conduction edge less the Fermi level.", "hole_barrier_eV": "The Fermi level less the substrate's valence edge.", "work_of_separation_J_per_m2": "The energy to part the interface into two relaxed slabs, with the film still strained.", "shortest_distance_across_A": "The shortest distance between an atom of the substrate and one of the film.", "interface_dipole_eV": "How far joining raises the film's levels against the substrate's, from where a common vacuum level puts them."}, "search": ["the learned potential PET-MAD, with D3's dispersion, relaxed 32 placings, and has a work of separation of 2.80 J/m² for this one, against its own bare slabs", "GeS ends, before relaxing and in one cell of its face, in GeS, GeS at 2.5 Å", "NbAs ends, before relaxing and in one cell of its face, in Nb, As at 1.0 Å, Nb at 2.9 Å"], "other_endings": [], "bonding": "shortest distance across 2.45 Å (Nb–S, the film's atom first); contacts within 1.17 times their covalent radii and 0.7 Å of both atoms' shortest: Nb–S 10.5 per nm² at 2.45–2.74 Å, As–Ge 2.1 per nm² at 2.58 Å, Nb–Ge 16.8 per nm² at 2.72–2.78 Å", "structure": {"cell_A": [[3.602, 0.0, 0.0], [0.0, 13.228, 0.0], [0.0, 0.0, 50.4]], "symbols": "Ge S S Ge Ge S S Ge Ge S S Ge Ge S S Ge Ge S S Ge Ge S S Ge Ge S S Ge Ge S S Ge Ge S S Ge Ge S S Ge Ge S S Ge Ge S S Ge Ge S S Ge Ge S S Ge Ge S S Ge As Nb As Nb As Nb As Nb As Nb As Nb As Nb As Nb As Nb As Nb As Nb As Nb As Nb As Nb As Nb As Nb", "substrate_atoms": 60, "positions_from_the_learned_potential_A": [[2.7, 2.65, 7.42], [0.9, 4.25, 7.73], [2.7, 2.06, 9.76], [0.9, 0.46, 10.07], [2.7, 3.83, 12.79], [0.9, 2.24, 13.08], [2.7, 0.03, 15.15], [0.9, 1.63, 15.45], [2.7, 2.78, 18.05], [0.9, 4.38, 18.34], [2.7, 2.17, 20.41], [0.9, 0.58, 20.71], [2.7, 3.83, 23.31], [0.9, 2.24, 23.6], [2.7, 0.03, 25.67], [0.9, 1.63, 25.97], [2.68, 2.46, 28.45], [0.89, 4.02, 28.83], [2.69, 1.94, 31.14], [0.89, 0.05, 31.11], [2.7, 7.06, 7.42], [0.9, 8.66, 7.73], [2.7, 6.47, 9.76], [0.9, 4.87, 10.07], [2.7, 8.24, 12.79], [0.9, 6.64, 13.08], [2.7, 4.44, 15.15], [0.9, 6.03, 15.45], [2.7, 7.19, 18.05], [0.9, 8.79, 18.34], [2.7, 6.58, 20.41], [0.9, 4.99, 20.71], [2.7, 8.24, 23.31], [0.9, 6.64, 23.6], [2.7, 4.44, 25.67], [0.9, 6.03, 25.97], [2.69, 7.27, 28.66], [0.89, 8.73, 29.38], [2.69, 6.04, 30.86], [0.9, 4.37, 31.16], [2.7, 11.46, 7.42], [0.9, 13.07, 7.73], [2.7, 10.87, 9.76], [0.9, 9.28, 10.07], [2.7, 12.65, 12.79], [0.9, 11.05, 13.08], [2.7, 8.85, 15.15], [0.9, 10.44, 15.45], [2.7, 11.6, 18.05], [0.9, 13.2, 18.34], [2.7, 10.99, 20.41], [0.9, 9.4, 20.71], [2.7, 12.65, 23.31], [0.9, 11.05, 23.6], [2.7, 8.85, 25.67], [0.9, 10.44, 25.97], [2.68, 11.37, 28.62], [0.89, 13.05, 28.79], [2.69, 11.47, 31.23], [0.89, 8.58, 31.8], [0.89, 3.52, 42.98], [2.69, 5.17, 42.06], [2.69, 3.52, 40.03], [0.89, 5.17, 39.03], [2.69, 5.13, 37.11], [0.89, 3.52, 36.11], [0.89, 1.84, 34.13], [2.68, 3.46, 33.13], [0.89, 0.21, 42.98], [2.69, 1.87, 42.06], [2.69, 0.21, 40.03], [0.89, 1.87, 39.03], [2.69, 1.88, 37.1], [0.89, 0.23, 36.15], [0.89, 11.78, 34.18], [2.69, 0.17, 33.14], [0.89, 10.13, 42.98], [2.69, 11.79, 42.06], [2.69, 10.13, 40.03], [0.89, 11.79, 39.03], [2.69, 11.83, 37.13], [0.89, 10.17, 36.23], [0.89, 8.48, 34.37], [2.69, 10.06, 33.25], [0.89, 6.83, 42.98], [2.69, 8.48, 42.06], [2.69, 6.83, 40.03], [0.89, 8.48, 39.03], [2.69, 8.46, 37.13], [0.89, 6.77, 36.2], [0.88, 5.19, 34.08], [2.69, 7.0, 33.18]], "relaxed_positions_A": [[2.7, 2.65, 7.42], [0.9, 4.25, 7.73], [2.7, 2.06, 9.76], [0.9, 0.46, 10.07], [2.7, 3.83, 12.79], [0.9, 2.24, 13.08], [2.7, 0.03, 15.15], [0.9, 1.63, 15.45], [2.7, 2.78, 18.05], [0.9, 4.38, 18.34], [2.7, 2.17, 20.41], [0.9, 0.58, 20.71], [2.7, 3.83, 23.31], [0.9, 2.24, 23.6], [2.7, 0.03, 25.67], [0.9, 1.63, 25.97], [2.69, 2.41, 28.59], [0.89, 3.95, 28.91], [2.69, 1.89, 31.14], [0.89, -0.01, 31.13], [2.7, 7.06, 7.42], [0.9, 8.66, 7.73], [2.7, 6.47, 9.76], [0.9, 4.87, 10.07], [2.7, 8.24, 12.79], [0.9, 6.64, 13.08], [2.7, 4.44, 15.15], [0.9, 6.03, 15.45], [2.7, 7.19, 18.05], [0.9, 8.79, 18.34], [2.7, 6.58, 20.41], [0.9, 4.99, 20.71], [2.7, 8.24, 23.31], [0.9, 6.64, 23.6], [2.7, 4.44, 25.67], [0.9, 6.03, 25.97], [2.7, 7.42, 28.66], [0.9, 8.89, 29.34], [2.7, 6.15, 30.73], [0.89, 4.44, 31.23], [2.7, 11.46, 7.42], [0.9, 13.07, 7.73], [2.7, 10.87, 9.76], [0.9, 9.28, 10.07], [2.7, 12.65, 12.79], [0.9, 11.05, 13.08], [2.7, 8.85, 15.15], [0.9, 10.44, 15.45], [2.7, 11.6, 18.05], [0.9, 13.2, 18.34], [2.7, 10.99, 20.41], [0.9, 9.4, 20.71], [2.7, 12.65, 23.31], [0.9, 11.05, 23.6], [2.7, 8.85, 25.67], [0.9, 10.44, 25.97], [2.69, 11.47, 28.48], [0.89, 13.07, 28.74], [2.69, 11.5, 31.22], [0.89, 8.67, 31.77], [0.89, 3.53, 43.02], [2.69, 5.19, 42.11], [2.69, 3.53, 40.08], [0.89, 5.19, 39.07], [2.69, 5.15, 37.13], [0.89, 3.54, 36.11], [0.89, 1.86, 34.13], [2.69, 3.46, 33.11], [0.89, 0.23, 43.02], [2.69, 1.88, 42.11], [2.69, 0.23, 40.08], [0.89, 1.88, 39.07], [2.69, 1.9, 37.13], [0.89, 0.24, 36.17], [0.89, 11.77, 34.23], [2.69, 0.16, 33.21], [0.89, 10.15, 43.02], [2.69, 11.8, 42.11], [2.69, 10.15, 40.08], [0.89, 11.8, 39.07], [2.69, 11.82, 37.17], [0.89, 10.16, 36.25], [0.89, 8.49, 34.34], [2.69, 10.09, 33.23], [0.89, 6.84, 43.02], [2.69, 8.49, 42.11], [2.69, 6.84, 40.08], [0.89, 8.49, 39.07], [2.69, 8.46, 37.18], [0.89, 6.79, 36.2], [0.89, 5.23, 34.06], [2.69, 7.06, 33.08]], "largest_force_eV_per_A": 0.062}, "notes_on_the_results": {"warnings": ["The crystals have begun to react or mix, and the values include that. These atoms have lost at least half of their shortest bonds to their own crystal, and are bonded to the other: 1 Ge of GeS (from S to As).", "Alone, the slab of NbAs has rearranged, moving an atom of Nb by 2.1 Å. Its bare levels are that slab's, and the work is measured against it.", "The new slab is one more start, and not a search of the face's reconstructions, and the second joined cell is one more placing. A lower joined cell would have a higher work, and could have another line-up and dipole. The comparison with measurements had each search's own bare slabs and joined cell, so it doesn't test a work that is found this way."]}, "run_times": ["structure search with the learned potential PET-MAD and D3 (92 atoms): 199 s on 16 vCPUs (AMD EPYC).", "r²SCAN+rVV10 potentials and edges of a bulk crystal in our DFT code (8 atoms): 6 s on 16 vCPUs (Intel Xeon).", "HSE06 band edges of a bulk crystal in our DFT code (8 atoms): 6 s on 16 vCPUs (AMD EPYC).", "r²SCAN+rVV10 relaxation of a slab in our DFT code, 3 runs (32 to 92 atoms): 66 to 424 s each on 16 vCPUs (AMD EPYC, Intel Xeon).", "r²SCAN+rVV10 single point of a slab in our DFT code, 3 runs (32 to 92 atoms): 39 to 187 s each on 16 vCPUs (AMD EPYC, Intel Xeon).", "r²SCAN+rVV10 single point of a slab in our DFT code, 3 runs (60 to 92 atoms): 66 to 162 s each on 16 vCPUs (AMD EPYC, Intel Xeon).", "r²SCAN+rVV10 single point of a slab in our DFT code, 2 runs (32 atoms): 42 to 60 s each on 8 vCPUs (AMD EPYC).", "potentials and band edges of a bulk crystal in our DFT code, in r²SCAN+rVV10 (8 atoms): 5 s on 16 vCPUs (Intel Xeon).", "r²SCAN+rVV10 relaxation of a slab in our DFT code (32 atoms): 53 s on 8 vCPUs (AMD EPYC).", "search of a film's placings with the learned potential PET-MAD and D3 (92 atoms): 47 s on 16 vCPUs (Intel Xeon).", "r²SCAN+rVV10 relaxation of a slab in our DFT code (92 atoms): 401 s on 16 vCPUs (Intel Xeon).", "HSE06 band edges of GeS, at listed points and over the zone, in our DFT code (8 atoms): 12 s on 16 vCPUs (AMD EPYC)."]}